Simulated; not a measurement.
{"series": "Pt clusters on Mo(110), with half a layer of O in threefold hollows (2×1)", "what_changes": "the number of atoms", "about": "These values are gathered from the members' own records, and the series may have further members that aren't given here. A pair of members is compared in the methods that have both. The methods disagree on it if two put it in opposite orders, each by more than any stated margin, and it's otherwise too close to tell if one is within that margin. Signs are counted likewise. A percentage is null where the mean size is within the margin. Agreement between methods doesn't show that they're right.", "quantities": [{"quantity": "energy per atom over the bulk metal, in eV", "methods_and_checks": ["Slab DFT in our DFT code, on the lowest flat and heaped clusters that a search with learned potentials and DFT found. Each semilocal method relaxed those, and any hybrid's or VASP's values are single points. A positive binding is a gain. One that breaks or much stretches a bond of the slab counts as reacted, and is used only where no other was found, or where most clusters react. A cluster is heaped if an atom sits on top of others, or stands over 1.2 Å above one and clearly further from the slab, so an upright one counts. Any other is called flat, and can be tilted, puckered or even three-dimensional. Either may be a saddle. This method missed our own marks against measurements. In r²SCAN+rVV10, dimers' binding on metals had a median error of 47% (0.09 eV; always guessing the measured median gives 34%), too strong in 6 of 14, with the right sign in 10 of 11 changes over 0.1 eV. Lone atoms' binding, nearly all on metals, had a median error of 26% (0.53 eV; always guessing the measured median gives 15%), too strong in 21 of 26, with the right sign in 48 of 62 changes over 0.1 eV. Whether the flat cluster of six is the lower gave the observed wetting in 50 of 59 pairs, and wrongly said 'wets' in 9 and 'does not wet' in 0, while guessing that metals alone are wetted gets 50. No nitride, silica or passivated face was among these. The search can miss a form's lowest cluster, and the slab, its mesh or a sheet's cell can be too small. A search of twice the effort from another seed, on 25 random pairs whose surface mostly stays intact, ended over 0.1 eV lower for 8 of 129 structures and as much higher for 1 (by at most 1.2 eV, or 11% of that one's binding against free atoms). It found 6 forms that the first hadn't, and missed 3. With a denser mesh (and a metal one layer thicker) or a wider sheet, the binding per atom of 12 clusters of four against free atoms moved by at most 0.09 eV (2%). Heaped less flat moved by at most 0.11 eV (10% of its mean size), but for one case whose new search missed the lowest heap, by 2.0 eV."], "members": [{"member": "2 atoms", "note": "The surface reacts, and a lower structure may well have been missed.", "r²SCAN+rVV10": 0.25, "RPBE": 0.05, "PBEsol": 0.25}, {"member": "3 atoms", "note": "The surface reacts, and a lower structure may well have been missed.", "r²SCAN+rVV10": -0.02, "RPBE": -0.15, "PBEsol": 0.0}], "agreement": {"margin": 0.04, "all methods": {"on_each_member's_sign": {"agree": 1, "disagree": 0, "too_close_to_tell": 1}, "on_each_pair's_order": {"agree": 1, "disagree": 0}}, "RPBE against r²SCAN+rVV10": {"on_each_member's_sign": {"agree": 1, "disagree": 0, "too_close_to_tell": 1}, "on_each_pair's_order": {"agree": 1, "disagree": 0}, "mean_difference": -0.165, "mean_absolute_difference_as_percent_of_the_mean_size": 122.2, "mean_absolute_difference_in_changes_between_members_as_percent_of_their_mean_size": 25.9}, "PBEsol against r²SCAN+rVV10": {"on_each_member's_sign": {"agree": 1, "disagree": 0, "too_close_to_tell": 1}, "on_each_pair's_order": {"agree": 1, "disagree": 0}, "mean_difference": 0.01, "mean_absolute_difference_as_percent_of_the_mean_size": 7.4, "mean_absolute_difference_in_changes_between_members_as_percent_of_their_mean_size": 7.4}}}]}